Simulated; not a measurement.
{"formula": "ZrVAt6", "space_group": "P-31m", "property": "orbital make-up of the electronic states", "method": {"name": "r²SCAN+rVV10, with Löwdin's projections of the states", "program": "our DFT code", "known_error": "In our tests on 61 crystals, our DFT code and VASP agreed within 0.05 eV on a centre and 1 point on a share nine times in ten, but another choice of orbitals often changes a share by 10 to 60% of itself, and typically moves a centre by 0.1 eV, or by 0.3 for an early metal's d and 0.7 for a metal's p."}, "notes": ["Our DFT code projects the states on free atoms' orbitals, made orthogonal by Löwdin's method, and our own script averages over energy, so counts and shares are approximate.", "A shell's centre is the mean energy of the middle 80% of its filled states, over all its element's atoms, and its marks are the means around their 10% and 90% points. Its count includes its share of the bonds, so a formally empty shell has one too.", "Energies are from the valence-band top, and states are counted down to −17 eV. A shell may have gaps between its marks, so its centre is a mean and needn't be a level. Weight in a distant band can pull a mark far out, and the centre too.", "The shares of the highest filled and the lowest empty state are means over any states that are degenerate with them. Those within 0.3 eV can differ, since a flatter band nearby can outweigh that state.", "The rest of the states lies in shells that aren't named, such as most elements' outer s, or in no orbital, as between the atoms. Most metals' empty p shells aren't projected on, so their neighbours' counts and shares take in part of that weight.", "These states are calculated without spin–orbit coupling, which would split At 6p, and could mix or swap the make-up of the band edges.", "The remaining notes are on the crystal's structure and ground state.", "Nearly all the compounds of At from which the hull is built are copies of like elements' compounds, so a missing competing phase is likelier than usual.", "Spin–orbit coupling, left out unless a result names it, is strong in At. In our r²SCAN tests it raised four astatides' formation energies by 0.2 eV per At atom, lowered KAtF₄'s by as much, and narrowed the astatides' gaps by up to 0.9 eV.", "The ground state's band edges weren't searched for again with spin–orbit coupling, so its gap with that may be too wide. The ground state's two gaps alone don't show whether spin–orbit coupling has inverted the bands.", "Without a U, the gap in r²SCAN+rVV10 of a compound with moments on an open d shell can be several times too narrow.", "With spin–orbit coupling a gap in r²SCAN+rVV10 is usually too narrow, unless the bands are inverted, so it needn't be nearer the real one than the gap without.", "r²SCAN+rVV10 can choose the wrong magnetic order, or give one to a crystal that really has none."], "values": {"filled_shells": {"Zr 4d": {"electrons_per_atom": 2.8, "centre_eV": -2.7, "lower_mark_eV": -6.8, "upper_mark_eV": -1.1}, "V 3d": {"electrons_per_atom": 3.8, "centre_eV": -0.83, "lower_mark_eV": -2.8, "upper_mark_eV": 0.0}, "At 6p": {"electrons_per_atom": 5.2, "centre_eV": -2.23, "lower_mark_eV": -3.8, "upper_mark_eV": -0.8}}, "shares_within_0.3_eV_of_the_valence_band_top_percent": {"V 3d": 69, "At 6p": 26, "Zr 4d": 4, "the rest": 1}, "shares_within_0.3_eV_of_the_conduction_band_bottom_percent": {"Zr 4d": 59, "At 6p": 19, "V 3d": 19, "the rest": 3}, "shares_of_the_highest_filled_state_percent": {"V 3d": 68, "At 6p": 31, "Zr 4d": 1}, "shares_of_the_lowest_empty_state_percent": {"Zr 4d": 65, "At 6p": 21, "V 3d": 10, "the rest": 4}}, "structure": {"cell": {"a": 7.364, "c": 6.828}, "sites": [["Zr", "1a", 0, 0, 0], ["V", "1b", 0, 0, 0.5], ["At", "6k", 0.325, 0, 0.2548]], "relaxed_in": "r²SCAN+rVV10", "starting_structure": "a guess, made by putting other elements into another crystal's structure, with its cell estimated from like compounds, by learned potentials and a fit to DFT's volumes"}, "ground_state": {"method": "r²SCAN+rVV10", "program": "our DFT code", "energy_above_hull_meV_per_atom": 0, "magnetic_order": "antiferromagnetic"}, "run_times": {"this_property": ["Our DFT code, r²SCAN+rVV10 single point with density of states (16 atoms, 48 k-points, 324-point k-mesh for the density of states, spin-polarised): 54 s on 16 vCPUs (AMD EPYC)."]}}